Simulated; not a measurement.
{"formula": "Sr3GaHO4", "space_group": "I4/mcm", "property": "band gap", "method": {"name": "HSE06, without phonons or spin–orbit coupling, but for the values that name the coupling", "program": "dft", "known_error": "In our tests on crystals other than halides to which it gave 4 to 6 eV, HSE06 missed 14 measured band gaps by 0.4 eV on average, nearly always too narrow, and 28 edges of absorption by as much, either way."}, "structure": {"cell": {"a": 6.749, "c": 11.391}, "sites": [["Sr", "4a", 0, 0, 0.25], ["Sr", "8h", 0.1666, 0.6666, 0], ["Ga", "4b", 0, 0.5, 0.25], ["O", "16l", 0.1479, 0.6479, 0.3555], ["H", "4c", 0, 0, 0]], "relaxed_in": "r²SCAN", "starting_structure": "a guess, made by putting other elements into another crystal's structure, and relaxing or resizing it with learned potentials"}, "values": {"band_gap_eV": 5.73, "gap_type": "direct", "valence_top_at": "Γ", "conduction_bottom_at": "Γ", "least_direct_gap_eV": 5.73, "band_gap_with_spin_orbit_eV": 5.73}, "ground_state": {"method": "r²SCAN", "program": "dft", "energy_above_hull_meV_per_atom": 0, "band_gap_eV": 4.96, "magnetic_order": "none"}, "notes_on_the_results": {"notes": ["Spin–orbit coupling doesn't change the gap in r²SCAN on this structure, and so is taken not to change HSE06's."]}, "run_times": {"this_property": ["HSE06 single point with band energies (18 atoms, 3×3×3 k-mesh, bands at 6 k-points): 16 s on 16 vCPUs (Intel Xeon).", "r²SCAN+SOC single point with band energies (18 atoms, 32 k-points, with a search for the band edges over many further k-points): 14 s on 16 vCPUs (Intel Xeon).", "Together these used 8.0 vCPU-minutes.", "Of these, the runs added for a study of the band edges with spin–orbit coupling (methods run: r²SCAN+SOC) used 3.7 vCPU-minutes.", "A calculation may also rest on runs that weren't added for it."]}}